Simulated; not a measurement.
{"formula": "Zr3Ru4Al", "space_group": "R-3m", "property": "plasma frequency and Fermi velocity", "method": {"name": "r²SCAN", "program": "The DFT code and BoltzTraP2 26.3.1", "known_error": "In our tests on 28 metals, its plasma frequencies missed the measured ones by 13% in the median and were mostly too high, most of all in the magnets Fe and FeSn, at 1.7 and 2.6 times the measured."}, "notes": ["BoltzTraP2 interpolated the bands from 396 irreducible k-points. The sums over the Fermi surface are at 300 K, without spin–orbit coupling. The plasma frequency is Drude's, unscreened. All electrons are taken to have one mean free path λ, which isn't calculated. Correlations that make electrons heavier are left out."], "caution": "The crystal's structure or ground state is in some doubt; see the notes after the results.", "structure": {"cell": {"a": 4.52, "c": 22.154}, "sites": [["Zr", "3a", 0, 0, 0], ["Zr", "6c", 0, 0, 0.2448], ["Ru", "6c", 0, 0, 0.1245], ["Ru", "6c", 0, 0, 0.3759], ["Al", "3b", 0, 0, 0.5]], "relaxed_in": "r²SCAN", "starting_structure": "a guess, made by putting other elements into another crystal's structure, and relaxing or resizing it with learned potentials"}, "values": {"plasma_frequency_eV": 4.17, "rms_fermi_velocity_1e5_m_per_s": 5.36, "resistivity_times_mean_free_path_1e-16_ohm_m2": 16.4, "lowest_plasma_frequency_eV": 4.07, "highest_plasma_frequency_eV": 4.37, "resistivity_times_mean_free_path_along_best_axis_1e-16_ohm_m2": 14.7, "resistivity_times_mean_free_path_along_worst_axis_1e-16_ohm_m2": 17.4}, "ground_state": {"method": "r²SCAN", "program": "dft", "energy_above_hull_meV_per_atom": 0, "magnetic_order": "none"}, "notes_on_the_results": {"notes": ["The plasma frequency is 4.07 eV in the ab plane and 4.37 along c, with a root mean square of 4.17. On their own k-mesh, these sums have 0.38 states per eV and atom at the Fermi level.", "The resistivity times λ is 17.4 × 10⁻¹⁶ Ω m² in the ab plane and 14.7 along c, with a harmonic mean of 16.4.", "The remaining notes are on the crystal's structure and ground state.", "Learned potentials relaxed some other structures of this formula and put them higher, and DFT didn't calculate them, so one may still be lower."]}, "run_times": {"this_property": ["r²SCAN single point with band energies, 2 runs (8 atoms, 392 k-points): 12 s (bands at 58 k-points) and 19 s (bands at 169 k-points) on 4 vCPUs (AMD EPYC).", "r²SCAN single point with band energies, 3 runs (8 atoms, 392 k-points): from 10 s (bands at 396 k-points) to 14 s (bands at 320 k-points) on 16 vCPUs (AMD EPYC), summing to 36 s.", "BoltzTraP2, band interpolation and Boltzmann transport, 3 runs (8 atoms, 3 bands): from 6 s (58 irreducible k-points) to 6 s (396 irreducible k-points) on 4 vCPUs (AMD EPYC), summing to 18 s.", "Together these used 13 vCPU-minutes."]}}